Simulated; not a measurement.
{"title": "S dissolved in Ti₂N, between its sites and at its vacancies", "series": ["Light impurities in Ti₂N, at N vacancies", "Light impurities in Ti₂N, at Ti vacancies", "Light impurities in Ti₂N, between the sites", "S in conducting nitrides, at vacancies", "S in conducting nitrides, between the sites"], "method": "Plane-wave PAW DFT in VASP 6.6.1, in a neutral periodic cell of the ideal crystal, of fixed size, with no spin–orbit coupling. The supercells have no spin, though PBEsol tested the guest's main structures for a moment. The learned potentials PET-MAD-S 1.6 and PET-OMat-S 1.0 proposed structures and shaped the optimiser's steps, and give none of the values. r²SCAN relaxed them with quicker settings: a coarse 2×2×2 k-mesh, a smearing of 0.2 eV, a cutoff of 400 eV, and softer PAW datasets, some with fewer semicore shells. Those also gave the guest's force constants, by central differences with the host held still. Its final energies are single points at 500 eV, with the recommended or harder datasets, on a 5×5×5 mesh in the coarse mesh's density (Harris's energy), extrapolated from a smearing of 0.1 eV to none. For those each structure was given any symmetry that it had within 0.1 Å, and stretched to those datasets' lattice, which was relaxed at 800 eV. r²SCAN+rVV10, PBEsol and RPBE gave single points at those structures on the coarse mesh, stretched to each one's own lattice (for r²SCAN+rVV10 only to first order, by the pressure), and take r²SCAN's correction for the mesh and its force constants. Each relaxed its own gases and elements.", "search": "Each potential relaxed the guest from starts all over the crystal and within 2.8 Å of each vacancy, and shook the lowest forms. Forms with a neighbour of another element in the vacancy, and the guest at that neighbour's site, were also sought. r²SCAN screened the unlike low ones by single points, and relaxed the likeliest. A lower form can be missed, and the guest meets no other defect or guest. Twenty random cases were searched again, harder and from another seed but with the same potentials. They gave no lower interstitial, and one trap that was 0.04 eV lower. ", "definitions": "A solution energy is that of putting one guest atom in the crystal, in the lowest form found, and is positive where that costs energy. It's static unless it has the zero-point energies, of the guest and the gas alone. At a vacancy the guest may take the empty site or lie beside it, and the removed atom joins its own pure element (N₂ gas; hexagonal close-packed Ti), so those energies are lower in a crystal that is poor in that element, and the sites are not for one equilibrium. A binding energy is that gained when an interstitial guest meets a vacancy that is already there. A solubility is the guests per host atom in equilibrium with 1 bar of each named gas, for an ideal gas and guests that don't meet. Above about −2 it only says how far the guest's activity must fall for the solution to be dilute, and any compound that the guest forms with the host would cap it. Values at a temperature count the guest's own harmonic vibrations and its equivalent places, but not the host's vibrations, expansion, melting or changes of phase, which can be worth a decade or two. A relaxation volume is the defect's swelling of the crystal at a fixed shape: the rise in the cell's pressure times its volume, over the bulk modulus for an even scaling of the perfect crystal. A free crystal's can differ much where the crystal is anisotropic or its atoms shift under pressure, and a small one even in sign. The strain energy is roughly what the even swelling would release, and hasn't been taken off.", "known_errors": "We found no sound measurement for this sort of guest and host, so these values are unchecked. In tests, a still finer mesh moved solution and binding energies by up to 0.07 eV (6%) in eight cases, harder datasets at 600 eV by up to 0.04 eV (1%) in six, and a self-consistent density moved five solution energies by up to 0.03 eV (1%). Seventeen metals' vacancies were within 3% of a second program's. The fine mesh's own correction can be 0.6 eV (20 to 60%), so the other methods, which borrow it, aren't wholly independent. The cell's size wasn't tested. Relaxation volumes come from the coarse mesh, and were up to 12% off for five interstitials, and probably about 20% for copper's vacancy, though one doubtful test gave 50%.", "doubts": ["Some of these results are doubtful; see the notes after them."], "host": {"name": "Ti₂N", "structure": "anti-rutile", "space_group": "P4_2/mnm (136)", "r²SCAN lattice constants, Å": [4.943, 4.943, 3.028], "r²SCAN bulk modulus, under a uniform stretch with no relaxation, GPa": 217, "supercell": "96 sites, about 12 Å or more from their images", "formation energy, eV per atom": {"r²SCAN": -1.45, "r²SCAN+rVV10": -1.51, "PBEsol": -1.47, "RPBE": -1.18}, "r²SCAN mean Bader charges, e": {"Ti": 1.01, "N": -2.02}}, "forms": {"as an interstitial": {"solution energy, eV": {"from S₂ gas": {"static": {"r²SCAN": -0.76, "r²SCAN+rVV10": -0.94, "PBEsol": -1.02, "RPBE": -0.29}, "with zero-point energies": {"r²SCAN": -0.7, "r²SCAN+rVV10": -0.88, "PBEsol": -0.96, "RPBE": -0.23}}, "from H₂S, leaving H₂": {"static": {"r²SCAN": 0.06, "r²SCAN+rVV10": -0.12, "PBEsol": -0.05, "RPBE": 0.48}, "with zero-point energies": {"r²SCAN": 0.0, "r²SCAN+rVV10": -0.18, "PBEsol": -0.1, "RPBE": 0.43}}}, "agreement": "r²SCAN, r²SCAN+rVV10, PBEsol and RPBE put the static solution energy from S₂ gas from -1.02 to -0.29 eV, a spread of 96% of r²SCAN's value.", "log₁₀ of the solubility in this form": {"under S₂": {"100 °C": {"r²SCAN": 4.8, "r²SCAN+rVV10": 7.2, "PBEsol": 8.3, "RPBE": -1.5}, "400 °C": {"r²SCAN": 0.5, "r²SCAN+rVV10": 1.8, "PBEsol": 2.4, "RPBE": -3.0}, "800 °C": {"r²SCAN": -1.5, "r²SCAN+rVV10": -0.6, "PBEsol": -0.3, "RPBE": -3.7}}, "under H₂S and H₂": {"100 °C": {"r²SCAN": -3.1, "r²SCAN+rVV10": -0.7, "PBEsol": -1.7, "RPBE": -8.9}, "400 °C": {"r²SCAN": -2.9, "r²SCAN+rVV10": -1.5, "PBEsol": -2.1, "RPBE": -6.1}, "800 °C": {"r²SCAN": -2.6, "r²SCAN+rVV10": -1.8, "PBEsol": -2.1, "RPBE": -4.7}}}, "r²SCAN's lowest form": {"form": "The guest is on a site of N, 0.03 Å from its centre. An atom of N (3.9 Å from the guest) lies off the sites, or shares one.", "guest's nearest atoms' distances, Å": {"Ti": [2.23, 2.23, 2.26, 2.26, 2.28, 2.28]}, "guest's Bader charge, e": -1.98, "guest's Bader volume, Å³": 19.2, "quanta of the guest's vibrations, meV": [48, 58, 58], "relaxation volume, Å³": 14.8, "strain energy of the fixed cell, eV": 0.13, "atoms around the guest (x y z from it, Å)": "Ti -1.55 -1.60 0.01; Ti 1.49 1.66 0.03; Ti 1.10 -1.00 1.70; Ti -1.16 1.04 -1.64; Ti -1.13 1.04 1.68; Ti 1.20 -0.91 -1.71; N -0.10 0.04 -3.07; N -0.02 0.02 3.09"}}, "at the N vacancy": {"lone vacancy's formation energy, eV": {"r²SCAN": 4.51, "r²SCAN+rVV10": 4.68, "PBEsol": 4.7, "RPBE": 3.74}, "solution energy, with the making of the vacancy, eV": {"from S₂ gas": {"static": {"r²SCAN": 1.82, "r²SCAN+rVV10": 1.81, "PBEsol": 1.67, "RPBE": 1.57}, "with zero-point energies": {"r²SCAN": 1.88, "r²SCAN+rVV10": 1.87, "PBEsol": 1.73, "RPBE": 1.63}}, "from H₂S, leaving H₂": {"static": {"r²SCAN": 2.63, "r²SCAN+rVV10": 2.62, "PBEsol": 2.63, "RPBE": 2.34}, "with zero-point energies": {"r²SCAN": 2.58, "r²SCAN+rVV10": 2.57, "PBEsol": 2.58, "RPBE": 2.29}}}, "binding energy, eV": {"static": {"r²SCAN": 1.93, "r²SCAN+rVV10": 1.94, "PBEsol": 2.02, "RPBE": 1.88}, "with zero-point energies": {"r²SCAN": 1.93, "r²SCAN+rVV10": 1.93, "PBEsol": 2.02, "RPBE": 1.88}}, "agreement": "r²SCAN, r²SCAN+rVV10, PBEsol and RPBE put the static binding energy from 1.88 to 2.02 eV, a spread of 7% of r²SCAN's value.", "log₁₀ of the vacancies per host atom that would trap half of the guests": {"100 °C": {"r²SCAN": -25.6, "r²SCAN+rVV10": -25.7, "PBEsol": -26.8, "RPBE": -24.9}, "400 °C": {"r²SCAN": -14.0, "r²SCAN+rVV10": -14.0, "PBEsol": -14.7, "RPBE": -13.6}, "800 °C": {"r²SCAN": -8.6, "r²SCAN+rVV10": -8.6, "PBEsol": -9.0, "RPBE": -8.4}}, "in r²SCAN": {"form": "The guest is on a site of N, 0.0 Å from its centre.", "guest's nearest atoms' distances, Å": {"Ti": [2.23, 2.23, 2.26, 2.26, 2.26, 2.26]}, "guest's Bader charge, e": -2.01, "guest's Bader volume, Å³": 19.2, "quanta of the guest's vibrations, meV": [49, 58, 59], "relaxation volume, Å³": 12.9, "strain energy of the fixed cell, eV": 0.1, "atoms around the guest (x y z from it, Å)": "Ti 1.57 1.57 0.00; Ti -1.57 -1.57 0.00; Ti 1.07 -1.07 -1.68; Ti -1.07 1.07 -1.68; Ti 1.07 -1.07 1.68; Ti -1.07 1.07 1.68; N 0.00 0.00 -3.08; N 0.00 0.00 3.08"}}, "at the Ti vacancy": {"lone vacancy's formation energy, eV": {"r²SCAN": 3.83, "r²SCAN+rVV10": 3.98, "PBEsol": 4.06, "RPBE": 3.44}, "solution energy, with the making of the vacancy, eV": {"from S₂ gas": {"static": {"r²SCAN": 1.7, "r²SCAN+rVV10": 1.61, "PBEsol": 1.61, "RPBE": 1.85}, "with zero-point energies": {"r²SCAN": 1.74, "r²SCAN+rVV10": 1.65, "PBEsol": 1.65, "RPBE": 1.89}}, "from H₂S, leaving H₂": {"static": {"r²SCAN": 2.52, "r²SCAN+rVV10": 2.42, "PBEsol": 2.58, "RPBE": 2.62}, "with zero-point energies": {"r²SCAN": 2.44, "r²SCAN+rVV10": 2.35, "PBEsol": 2.51, "RPBE": 2.55}}}, "binding energy, eV": {"static": {"r²SCAN": 1.37, "r²SCAN+rVV10": 1.44, "PBEsol": 1.43, "RPBE": 1.3}, "with zero-point energies": {"r²SCAN": 1.39, "r²SCAN+rVV10": 1.46, "PBEsol": 1.45, "RPBE": 1.32}}, "agreement": "r²SCAN, r²SCAN+rVV10, PBEsol and RPBE put the static binding energy from 1.30 to 1.44 eV, a spread of 10% of r²SCAN's value.", "log₁₀ of the vacancies per host atom that would trap half of the guests": {"100 °C": {"r²SCAN": -18.8, "r²SCAN+rVV10": -19.7, "PBEsol": -19.6, "RPBE": -17.9}, "400 °C": {"r²SCAN": -10.5, "r²SCAN+rVV10": -11.0, "PBEsol": -10.9, "RPBE": -10.0}, "800 °C": {"r²SCAN": -6.7, "r²SCAN+rVV10": -7.0, "PBEsol": -6.9, "RPBE": -6.4}}, "in r²SCAN": {"form": "The guest lies 1.35 Å from the nearest site, which is one of Ti. Site with no atom of its own within 0.7 Å: Ti (1.3 Å from the guest).", "guest's nearest atoms' distances, Å": {"Ti": [2.34, 2.39, 2.39, 2.39, 2.39], "N": [2.52, 2.78, 2.78, 2.83]}, "guest's Bader charge, e": -1.29, "guest's Bader volume, Å³": 18.8, "quanta of the guest's vibrations, meV": [34, 40, 51], "relaxation volume, Å³": 6.0, "strain energy of the fixed cell, eV": 0.02, "atoms around the guest (x y z from it, Å)": "Ti -1.92 1.35 0.00; Ti -1.38 -1.27 -1.48; Ti -1.38 -1.27 1.48; Ti 0.70 1.72 1.50; Ti 0.70 1.72 -1.50; N -0.42 -2.49 0.00; N 2.25 0.30 -1.60; N 2.25 0.30 1.60; N -0.37 2.80 0.00; N -2.82 0.25 1.51; N -2.82 0.25 -1.51; Ti 1.16 -0.74 -3.03; Ti 1.16 -0.74 3.03; Ti 3.11 1.22 0.00"}}}, "notes_on_the_results": {"doubts": ["This crystal has empty places, and in the lowest interstitial at least one of its atoms has left its own site, which may take a high barrier. The values assume that such an atom stays near, though it may go off altogether and leave the guest with a vacancy. By the quicker settings, the guest in the undisturbed crystal lies about 0.6 eV higher, and would have a higher solution energy, a stronger binding to vacancies and perhaps a lower barrier, by up to that much."]}, "run_times": ["a perfect crystal, relaxed in r²SCAN in VASP, 3 runs (2 to 6 atoms): 251 to 733 s each on 32 vCPUs (AMD EPYC).", "a perfect crystal, relaxed in PBEsol in VASP, 2 runs (2 to 6 atoms): 151 to 274 s each on 32 vCPUs (AMD EPYC).", "a perfect crystal, relaxed in RPBE in VASP, 2 runs (2 to 6 atoms): 138 to 356 s each on 32 vCPUs (AMD EPYC).", "a perfect crystal, relaxed in r²SCAN+rVV10 in VASP, 2 runs (2 to 6 atoms): 262 to 599 s each on 32 vCPUs (AMD EPYC).", "a reference gas, relaxed in r²SCAN in VASP, with its vibrations, 4 runs (2 to 3 atoms): 197 to 384 s each on 16 vCPUs (AMD EPYC).", "a reference gas, relaxed in PBEsol in VASP, with its vibrations, 4 runs (2 to 3 atoms): 131 to 232 s each on 16 vCPUs (AMD EPYC).", "a reference gas, relaxed in RPBE in VASP, with its vibrations, 4 runs (2 to 3 atoms): 90 to 222 s each on 16 vCPUs (AMD EPYC, Intel Xeon).", "a reference gas, relaxed in r²SCAN+rVV10 in VASP, with its vibrations, 4 runs (2 to 3 atoms): 550 to 1,448 s each on 16 vCPUs (AMD EPYC, Intel Xeon).", "single points in r²SCAN and r²SCAN+rVV10 in VASP, with Bader charges by critic2, and r²SCAN's levels on the fine mesh, 12 runs (95 to 97 atoms): 3,006 to 8,669 s each on 32 vCPUs (AMD EPYC, Intel Xeon).", "a PBEsol single point in VASP, on the coarse mesh, 12 runs (95 to 97 atoms): 456 to 838 s each on 16 vCPUs (AMD EPYC, Intel Xeon).", "a RPBE single point in VASP, on the coarse mesh, 12 runs (95 to 97 atoms): 643 to 1,399 s each on 16 vCPUs (AMD EPYC, Intel Xeon).", "a search for forms and paths with the learned potential PET-MAD-S 1.6, which only proposes structures (97 atoms): 1,001 s on 8 vCPUs (AMD EPYC).", "a search for forms and paths with the learned potential PET-OMat-S 1.0, which only proposes structures (97 atoms): 725 s on 8 vCPUs (AMD EPYC).", "the choice of the next runs, with any further paths from the learned potential PET-MAD-S 1.6, 11 runs: 2 to 313 s each on 4 vCPUs (AMD EPYC, Intel Xeon).", "a r²SCAN single point in VASP, to screen a proposed structure, 59 runs (95 to 97 atoms): 345 to 1,189 s each on 16 vCPUs (AMD EPYC, Intel Xeon).", "a r²SCAN relaxation in VASP, with the guest's force constants, 5 runs (96 to 97 atoms): 1,371 to 2,746 s each on 32 vCPUs (AMD EPYC, Intel Xeon).", "a r²SCAN search for a saddle in VASP, with the guest's force constants and a descent to its ends, 6 runs (97 atoms): 2,941 to 8,501 s each on 32 vCPUs (AMD EPYC, Intel Xeon).", "PBEsol single points in VASP, with and without spin, 4 runs (96 to 97 atoms): 1,187 to 1,847 s each on 16 vCPUs (AMD EPYC, Intel Xeon).", "a search for single sites' forms with the learned potential PET-MAD-S 1.6, which only proposes structures, 2 runs (95 atoms): 283 to 437 s each on 4 vCPUs (AMD EPYC, Intel Xeon).", "a search for single sites' forms with the learned potential PET-OMat-S 1.0, which only proposes structures, 2 runs (95 atoms): 299 to 453 s each on 4 vCPUs (AMD EPYC).", "a r²SCAN relaxation in VASP, 2 runs (95 atoms): 684 to 1,169 s each on 32 vCPUs (AMD EPYC, Intel Xeon).", "a search for the guest's forms at a vacancy with the learned potential PET-MAD-S 1.6, which only proposes structures, 4 runs (96 atoms): 171 to 216 s each on 8 vCPUs (AMD EPYC, Intel Xeon).", "a search for the guest's forms at a vacancy with the learned potential PET-OMat-S 1.0, which only proposes structures, 2 runs (96 atoms): 104 to 147 s each on 8 vCPUs (AMD EPYC, Intel Xeon)."]}